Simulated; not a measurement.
{"formula": "Sc6AtO12", "space_group": "R-3", "property": "orbital make-up of the electronic states", "method": {"name": "r²SCAN, with Löwdin's projections of the states", "program": "our DFT code", "known_error": "In our tests on 61 crystals, our DFT code and VASP agreed within 0.05 eV on a centre and 1 point on a share nine times in ten, but another choice of orbitals often changes a share by 10 to 60% of itself, and typically moves a centre by 0.1 eV, or by 0.3 for an early metal's d and 0.7 for a metal's p."}, "notes": ["Our DFT code projects the states on free atoms' orbitals, made orthogonal by Löwdin's method, and our own script averages over energy, so counts and shares are approximate.", "A shell's centre is the mean energy of the middle 80% of its filled states, over all its element's atoms, and its marks are the means around their 10% and 90% points. Its count includes its share of the bonds, so a formally empty shell has one too.", "What a shell has below the lowest energy that is counted, as in the 2s bands of N, O and F, is left out, so its count can be short.", "Energies are from the valence-band top, and states are counted down to −12 eV. A shell may have gaps between its marks, so its centre is a mean and needn't be a level. Weight in a distant band can pull a mark far out, and the centre too.", "The shares of the highest filled and the lowest empty state are means over any states that are degenerate with them. Those within 0.3 eV can differ, since a flatter band nearby can outweigh that state.", "The rest of the states lies in shells that aren't named, such as most elements' outer s, or in no orbital, as between the atoms. Most metals' empty p shells aren't projected on, so their neighbours' counts and shares take in part of that weight.", "The d shell of Sc is wide enough to take in part of the neighbours' states, so its weight in the filled states can be too high.", "These states are calculated without spin–orbit coupling, which would split At 6p.", "The remaining notes are on the crystal's structure and ground state.", "Nearly all the compounds of At from which the hull is built are copies of like elements' compounds, so a missing competing phase is likelier than usual.", "Spin–orbit coupling, left out unless a result names it, is strong in At. In our r²SCAN tests it raised four astatides' formation energies by 0.2 eV per At atom, lowered KAtF₄'s by as much, and narrowed the astatides' gaps by up to 0.9 eV.", "r²SCAN can choose the wrong magnetic order, or give one to a crystal that really has none."], "caution": "The crystal's structure or ground state is in some doubt; see the notes after the results.", "structure": {"cell": {"a": 9.42, "c": 8.805}, "sites": [["Sc", "18f", 0.0283, 0.2441, 0.6372], ["At", "3a", 0, 0, 0], ["O", "18f", 0.0226, 0.2139, 0.3929], ["O", "18f", 0.0215, 0.1971, 0.8774]], "relaxed_in": "r²SCAN", "starting_structure": "a guess, made by putting other elements into another crystal's structure, with its cell estimated from like compounds, by learned potentials and a fit to DFT's volumes"}, "values": {"filled_shells": {"Sc 3d": {"electrons_per_atom": 1.2, "centre_eV": -3.12, "lower_mark_eV": -4.6, "upper_mark_eV": -1.7}, "At 6p": {"electrons_per_atom": 1.7, "centre_eV": -6.27, "lower_mark_eV": -6.5, "upper_mark_eV": -4.8}, "O 2p": {"electrons_per_atom": 5.0, "centre_eV": -2.71, "lower_mark_eV": -4.7, "upper_mark_eV": -1.3}}, "shares_within_0.3_eV_of_the_valence_band_top_percent": {"O 2p": 75, "Sc 3d": 6, "the rest": 19}, "shares_within_0.3_eV_of_the_conduction_band_bottom_percent": {"O 2p": 73, "Sc 3d": 7, "the rest": 19}, "shares_of_the_highest_filled_state_percent": {"O 2p": 75, "Sc 3d": 6, "the rest": 19}, "shares_of_the_lowest_empty_state_percent": {"O 2p": 73, "Sc 3d": 7, "the rest": 20}}, "ground_state": {"method": "r²SCAN", "program": "our DFT code", "energy_above_hull_meV_per_atom": 16, "magnetic_order": "antiferromagnetic"}, "notes_on_the_results": {"notes": ["The remaining notes are on the crystal's structure and ground state.", "Each spin is spread over several atoms or lies between them. The spin density's absolute value adds up to 1.06 μB per formula unit, and the moments within atomic spheres, without their signs, to 0.85. The state that counts as parallel spins has a net moment of 1.00 μB per formula unit.", "The ground state's band edges weren't searched for again with spin–orbit coupling, so its gap with that may be too wide.", "Where a spin is spread over several atoms, as here, the gap in r²SCAN was typically about half of HSE06's in our tests."]}, "run_times": {"this_property": ["Our DFT code, r²SCAN single point with density of states (38 atoms, 4×4×4 k-mesh, 8×8×8 k-mesh for the density of states, spin-polarised): 2.0 min on 16 vCPUs (Intel Xeon)."]}}